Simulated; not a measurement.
{"series": "Clusters of 2 atoms on bare Si₀.₅Ge₀.₅(100), with buckled dimers (p(2×2))", "what_changes": "the metal", "about": "These values are gathered from the members' own records, and the series may have further members that aren't given here. A pair of members is compared in the methods that have both. The methods disagree on it if two put it in opposite orders, each by more than any stated margin, and it's otherwise too close to tell if one is within that margin. Signs are counted likewise. A percentage is null where the mean size is within the margin. Agreement between methods doesn't show that they're right.", "quantities": [{"quantity": "binding per atom, against lone adatoms, in eV", "methods_and_checks": ["Slab DFT in our DFT code, on the lowest flat and heaped clusters that a search with learned potentials and DFT found. Each semilocal method relaxed those, and any hybrid's or VASP's values are single points. A positive binding is a gain. One that breaks or much stretches a bond of the slab counts as reacted, and is used only where no other was found, or where most clusters react. A cluster is heaped if an atom sits on top of others, or stands over 1.2 Å above one and clearly further from the slab, so an upright one counts. Any other is called flat, and can be tilted, puckered or even three-dimensional. Either may be a saddle. This method missed our own marks against measurements. In r²SCAN+rVV10, dimers' binding on metals had a median error of 47% (0.09 eV; always guessing the measured median gives 34%), too strong in 6 of 14, with the right sign in 10 of 11 changes over 0.1 eV. Lone atoms' binding, nearly all on metals, had a median error of 26% (0.53 eV; always guessing the measured median gives 15%), too strong in 21 of 26, with the right sign in 48 of 62 changes over 0.1 eV. Whether the flat cluster of six is the lower gave the observed wetting in 50 of 59 pairs, and wrongly said 'wets' in 9 and 'does not wet' in 0, while guessing that metals alone are wetted gets 50. No nitride, silica or passivated face was among these. The search can miss a form's lowest cluster, and the slab, its mesh or a sheet's cell can be too small. A search of twice the effort from another seed, on 25 random pairs whose surface mostly stays intact, ended over 0.1 eV lower for 8 of 129 structures and as much higher for 1 (by at most 1.2 eV, or 11% of that one's binding against free atoms). It found 6 forms that the first hadn't, and missed 3. With a denser mesh (and a metal one layer thicker) or a wider sheet, the binding per atom of 12 clusters of four against free atoms moved by at most 0.09 eV (2%). Heaped less flat moved by at most 0.11 eV (10% of its mean size), but for one case whose new search missed the lowest heap, by 2.0 eV."], "members": [{"member": "Co", "note": "The surface reacts, and a lower structure may well have been missed.", "r²SCAN+rVV10": -0.24, "PBEsol": -0.21, "rev-vdW-DF2": -0.22, "HSE06+D3(BJ)": -0.53}, {"member": "Cu", "note": "Its heaped form reaches 2.4 Å deeper than the flat one, into the surface or a hollow of it, and so isn't a mound on top. Its own record lists doubts.", "r²SCAN+rVV10": 0.27, "PBEsol": 0.38, "rev-vdW-DF2": 0.43, "HSE06+D3(BJ)": 0.36}, {"member": "Mo", "note": "A reacted structure lies 0.7 eV lower in r²SCAN+rVV10. Its own record lists doubts.", "r²SCAN+rVV10": 0.48, "rev-vdW-DF2": 0.52, "HSE06+D3(BJ)": 0.62}, {"member": "Rh", "note": "The surface reacts, and a lower structure may well have been missed.", "r²SCAN+rVV10": 0.41, "rev-vdW-DF2": 0.24, "HSE06+D3(BJ)": 0.4}, {"member": "Ru", "note": "The cluster that the energies use lies wholly beneath the slab's top layer, so they say nothing of how the metal binds to this surface or wets it. The surface reacts, and a lower structure may well have been missed.", "r²SCAN+rVV10": -0.53, "PBEsol": -0.55, "rev-vdW-DF2": -0.39, "HSE06+D3(BJ)": -0.54}], "agreement": {"margin": 0.04, "all methods": {"on_each_member's_sign": {"agree": 5, "disagree": 0}, "on_each_pair's_order": {"agree": 8, "disagree": 1, "too_close_to_tell": 1}}, "rev-vdW-DF2 against r²SCAN+rVV10": {"on_each_member's_sign": {"agree": 5, "disagree": 0}, "on_each_pair's_order": {"agree": 9, "disagree": 1}, "mean_difference": 0.038, "mean_absolute_difference_as_percent_of_the_mean_size": 27.5, "mean_absolute_difference_in_changes_between_members_as_percent_of_their_mean_size": 29.2}, "HSE06+D3(BJ) against r²SCAN+rVV10": {"on_each_member's_sign": {"agree": 5, "disagree": 0}, "on_each_pair's_order": {"agree": 8, "disagree": 0, "too_close_to_tell": 2}, "mean_difference": -0.016, "mean_absolute_difference_as_percent_of_the_mean_size": 28.0, "mean_absolute_difference_in_changes_between_members_as_percent_of_their_mean_size": 36.0}, "PBEsol against r²SCAN+rVV10": {"on_each_member's_sign": {"agree": 3, "disagree": 0}, "on_each_pair's_order": {"agree": 3, "disagree": 0}, "mean_difference": 0.04, "mean_absolute_difference_as_percent_of_the_mean_size": 15.4, "mean_absolute_difference_in_changes_between_members_as_percent_of_their_mean_size": 16.3}}}, {"quantity": "energy per atom over the bulk metal, in eV", "methods_and_checks": ["Slab DFT in our DFT code, on the lowest flat and heaped clusters that a search with learned potentials and DFT found. Each semilocal method relaxed those, and any hybrid's or VASP's values are single points. A positive binding is a gain. One that breaks or much stretches a bond of the slab counts as reacted, and is used only where no other was found, or where most clusters react. A cluster is heaped if an atom sits on top of others, or stands over 1.2 Å above one and clearly further from the slab, so an upright one counts. Any other is called flat, and can be tilted, puckered or even three-dimensional. Either may be a saddle. This method missed our own marks against measurements. In r²SCAN+rVV10, dimers' binding on metals had a median error of 47% (0.09 eV; always guessing the measured median gives 34%), too strong in 6 of 14, with the right sign in 10 of 11 changes over 0.1 eV. Lone atoms' binding, nearly all on metals, had a median error of 26% (0.53 eV; always guessing the measured median gives 15%), too strong in 21 of 26, with the right sign in 48 of 62 changes over 0.1 eV. Whether the flat cluster of six is the lower gave the observed wetting in 50 of 59 pairs, and wrongly said 'wets' in 9 and 'does not wet' in 0, while guessing that metals alone are wetted gets 50. No nitride, silica or passivated face was among these. The search can miss a form's lowest cluster, and the slab, its mesh or a sheet's cell can be too small. A search of twice the effort from another seed, on 25 random pairs whose surface mostly stays intact, ended over 0.1 eV lower for 8 of 129 structures and as much higher for 1 (by at most 1.2 eV, or 11% of that one's binding against free atoms). It found 6 forms that the first hadn't, and missed 3. With a denser mesh (and a metal one layer thicker) or a wider sheet, the binding per atom of 12 clusters of four against free atoms moved by at most 0.09 eV (2%). Heaped less flat moved by at most 0.11 eV (10% of its mean size), but for one case whose new search missed the lowest heap, by 2.0 eV."], "members": [{"member": "Co", "note": "The surface reacts, and a lower structure may well have been missed.", "r²SCAN+rVV10": 0.37, "PBEsol": -0.14, "rev-vdW-DF2": 0.15}, {"member": "Cu", "note": "Its heaped form reaches 2.4 Å deeper than the flat one, into the surface or a hollow of it, and so isn't a mound on top. Its own record lists doubts.", "r²SCAN+rVV10": 0.79, "PBEsol": 0.77, "rev-vdW-DF2": 0.7}, {"member": "Ir", "note": "The surface reacts, and a lower structure may well have been missed.", "r²SCAN+rVV10": 0.76, "PBEsol": 0.63, "rev-vdW-DF2": 0.66}, {"member": "Mo", "note": "A reacted structure lies 0.7 eV lower in r²SCAN+rVV10. Its own record lists doubts.", "r²SCAN+rVV10": 1.66, "PBEsol": 1.71, "rev-vdW-DF2": 1.75}, {"member": "Rh", "note": "The surface reacts, and a lower structure may well have been missed.", "r²SCAN+rVV10": -0.1, "rev-vdW-DF2": -0.08}, {"member": "Ru", "note": "The cluster that the energies use lies wholly beneath the slab's top layer, so they say nothing of how the metal binds to this surface or wets it. The surface reacts, and a lower structure may well have been missed.", "r²SCAN+rVV10": 0.43, "PBEsol": 0.26, "rev-vdW-DF2": 0.47}, {"member": "W", "note": "The surface reacts, and a lower structure may well have been missed.", "r²SCAN+rVV10": 2.24, "PBEsol": 2.05, "rev-vdW-DF2": 2.12}], "agreement": {"margin": 0.04, "all methods": {"on_each_member's_sign": {"agree": 6, "disagree": 1}, "on_each_pair's_order": {"agree": 20, "disagree": 0, "too_close_to_tell": 1}}, "rev-vdW-DF2 against r²SCAN+rVV10": {"on_each_member's_sign": {"agree": 7, "disagree": 0}, "on_each_pair's_order": {"agree": 20, "disagree": 0, "too_close_to_tell": 1}, "mean_difference": -0.0543, "mean_absolute_difference_as_percent_of_the_mean_size": 10.7, "mean_absolute_difference_in_changes_between_members_as_percent_of_their_mean_size": 13.8}, "PBEsol against r²SCAN+rVV10": {"on_each_member's_sign": {"agree": 5, "disagree": 1}, "on_each_pair's_order": {"agree": 14, "disagree": 0, "too_close_to_tell": 1}, "mean_difference": -0.162, "mean_absolute_difference_as_percent_of_the_mean_size": 17.1, "mean_absolute_difference_in_changes_between_members_as_percent_of_their_mean_size": 25.6}}}, {"quantity": "heaped less flat, for the whole cluster (positive if flat is lower), in eV", "methods_and_checks": ["Slab DFT in our DFT code, on the lowest flat and heaped clusters that a search with learned potentials and DFT found. Each semilocal method relaxed those, and any hybrid's or VASP's values are single points. A positive binding is a gain. One that breaks or much stretches a bond of the slab counts as reacted, and is used only where no other was found, or where most clusters react. A cluster is heaped if an atom sits on top of others, or stands over 1.2 Å above one and clearly further from the slab, so an upright one counts. Any other is called flat, and can be tilted, puckered or even three-dimensional. Either may be a saddle. This method missed our own marks against measurements. In r²SCAN+rVV10, dimers' binding on metals had a median error of 47% (0.09 eV; always guessing the measured median gives 34%), too strong in 6 of 14, with the right sign in 10 of 11 changes over 0.1 eV. Lone atoms' binding, nearly all on metals, had a median error of 26% (0.53 eV; always guessing the measured median gives 15%), too strong in 21 of 26, with the right sign in 48 of 62 changes over 0.1 eV. Whether the flat cluster of six is the lower gave the observed wetting in 50 of 59 pairs, and wrongly said 'wets' in 9 and 'does not wet' in 0, while guessing that metals alone are wetted gets 50. No nitride, silica or passivated face was among these. The search can miss a form's lowest cluster, and the slab, its mesh or a sheet's cell can be too small. A search of twice the effort from another seed, on 25 random pairs whose surface mostly stays intact, ended over 0.1 eV lower for 8 of 129 structures and as much higher for 1 (by at most 1.2 eV, or 11% of that one's binding against free atoms). It found 6 forms that the first hadn't, and missed 3. With a denser mesh (and a metal one layer thicker) or a wider sheet, the binding per atom of 12 clusters of four against free atoms moved by at most 0.09 eV (2%). Heaped less flat moved by at most 0.11 eV (10% of its mean size), but for one case whose new search missed the lowest heap, by 2.0 eV."], "members": [{"member": "Cu", "note": "Its heaped form reaches 2.4 Å deeper than the flat one, into the surface or a hollow of it, and so isn't a mound on top. Its own record lists doubts.", "r²SCAN+rVV10": 0.1, "PBEsol": -0.04, "rev-vdW-DF2": 0.11, "HSE06+D3(BJ)": 0.1}, {"member": "Mo", "note": "A reacted structure lies 0.7 eV lower in r²SCAN+rVV10. Its own record lists doubts.", "r²SCAN+rVV10": 1.06, "PBEsol": 1.22, "rev-vdW-DF2": 1.05, "HSE06+D3(BJ)": 0.86}], "agreement": {"margin": 0.05, "all methods": {"on_each_member's_sign": {"agree": 1, "disagree": 0, "too_close_to_tell": 1}, "on_each_pair's_order": {"agree": 1, "disagree": 0}}, "PBEsol against r²SCAN+rVV10": {"on_each_member's_sign": {"agree": 1, "disagree": 0, "too_close_to_tell": 1}, "on_each_pair's_order": {"agree": 1, "disagree": 0}, "mean_difference": 0.01, "mean_absolute_difference_as_percent_of_the_mean_size": 25.9, "mean_absolute_difference_in_changes_between_members_as_percent_of_their_mean_size": 31.2}, "rev-vdW-DF2 against r²SCAN+rVV10": {"on_each_member's_sign": {"agree": 2, "disagree": 0}, "on_each_pair's_order": {"agree": 1, "disagree": 0}, "mean_difference": 0.0, "mean_absolute_difference_as_percent_of_the_mean_size": 1.7, "mean_absolute_difference_in_changes_between_members_as_percent_of_their_mean_size": 2.1}, "HSE06+D3(BJ) against r²SCAN+rVV10": {"on_each_member's_sign": {"agree": 2, "disagree": 0}, "on_each_pair's_order": {"agree": 1, "disagree": 0}, "mean_difference": -0.1, "mean_absolute_difference_as_percent_of_the_mean_size": 17.2, "mean_absolute_difference_in_changes_between_members_as_percent_of_their_mean_size": 20.8}}}]}